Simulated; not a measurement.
{"subject": "Segregation of Au to the Σ5 (310)[001] symmetric tilt boundary of Mo (bcc)", "series": ["Guests at the Σ5 (310)[001] symmetric tilt boundary of Mo (bcc), in which the guest changes", "Au at the grain boundaries of Mo (bcc), in which the boundary changes", "Au at the Σ5 (310)[001] symmetric tilt boundary of bcc metals, in which the host changes"], "method": "Plane-wave PAW r²SCAN, at a cutoff of 450 eV, with no spin–orbit coupling, zero-point energy or entropy. The periodic cell has 130 sites and one guest for every 0.78 nm² of the boundary, 9.3 Å from its images. Its size is fixed, and its second boundary, whose atoms are held, is 13.2 Å away. The learned potential PET-MAD proposed forms at the boundary from 19 starts. r²SCAN relaxed 5 of those forms, mostly the likeliest to be lowest. The perfect crystal, in a cell of 128 sites, was searched likewise. The starts had the guest both on sites and in holes, and an atom that it replaces goes to the perfect crystal. A guest beside a vacancy wasn't tried, and a large one may lie lower there. Relaxations ran to 0.015 eV/Å, looser than the program's default, on 5 k-points with a Gaussian smearing of 0.25 eV. Each energy is a single point on 26 k-points, at a smearing of 0.15 eV, with a search for lower electronic states, extrapolated to no smearing. In those the program solves a few k-points and interpolates to the rest, which isn't its default, and the search's trials take a coarser mesh. The other cells' meshes are about as dense. The other methods are such single points on r²SCAN's lowest structures, scaled to their own volume of Mo: PBEsol (330 eV, lengths × 0.9932) and RPBE (330 eV, lengths × 1.008). Neighbours are an element's atoms up to 1.25 times as far as its nearest. A segregation energy is a form's energy less that of the guest's lowest form in the perfect crystal, so a negative one means that the boundary binds it. Whether the guest would dissolve or precipitate isn't tested.", "known_errors": "In our tests on 14 cases in metals, twice the area moved the lowest segregation energy by 0.04 eV on average (6% of the mean size, and at most 0.20 eV), and the change in the work of separation by 0.05 eV on average (5% of the mean size, and at most 0.39 eV). Harder searches on other potentials found a form over 0.05 eV lower, in the bulk or at the boundary, in none of 40 random cases, and on the faces in 1 of 40.", "lab_check": "This sort missed its lab check, of segregation energies in metals. Differences between guests' enthalpies in one metal were off by 0.43 eV, or 139% of their measured size. The median of three of our higher-energy boundaries stood for a polycrystal. Ours is the lowest site's energy at 0 K, while a measurement is made hot, and averages over many sites.", "clean_boundary": {"method": "r²SCAN", "crystal": "bcc", "sigma": 5, "disorientation_deg": 36.87, "energy_J_m2": 1.835, "excess_volume_A": 0.24, "work_of_separation_J_m2": 4.91, "roomiest_hole_radius_A": 2.19, "roomiest_hole_radius_in_the_bulk_A": 1.76, "repeat_in_coincidence_cells": 1, "found_by": "A search of 1,734 trials on interatomic potentials, ranked by the learned PET-MAD, varied the grains' slide, the boundary's number of atoms and its repeat, at the crystal's composition. r²SCAN relaxed the lowest candidates, and this is the lowest of those that ended soundly, or the simplest that ties with it."}, "in_the_perfect_crystal": [{"form": "in place of Mo", "r²SCAN": {"site_without_the_guest": {"neighbours": "14 Mo at a mean 2.91 Å", "Voronoi_volume_A3": 15.6}, "guest_to_neighbours_A": {"Mo": [2.8, 2.8, 2.8, 2.8, 2.8, 2.8, 2.8, 2.8, 3.11, 3.11, 3.11, 3.11, 3.11, 3.11]}, "guest_Voronoi_volume_A3": 16.3, "largest_move_of_the_host_A": 0.07, "guest_Bader_charge_e": -1.15}}], "at_the_boundary": [{"form": "in place of Mo, on the plane (the roomiest site)", "such_places_per_nm2": 6.37, "r²SCAN": {"site_without_the_guest": {"neighbours": "12 Mo at a mean 2.95 Å", "Voronoi_volume_A3": 17.3}, "guest_to_neighbours_A": {"Mo": [2.66, 2.66, 2.82, 2.82, 2.95, 2.96, 2.98, 2.99, 3.13, 3.14, 3.26, 3.27]}, "guest_Voronoi_volume_A3": 18.0, "largest_move_of_the_host_A": 0.1, "guest_Bader_charge_e": -1.06, "segregation_energy_eV": -0.91}}, {"form": "in place of Mo, 1.2 Å from the plane", "such_places_per_nm2": 12.74, "r²SCAN": {"site_without_the_guest": {"neighbours": "11 Mo at a mean 2.87 Å", "Voronoi_volume_A3": 16.4}, "guest_to_neighbours_A": {"Mo": [2.6, 2.73, 2.74, 2.75, 2.8, 2.84, 3.03, 3.05, 3.05, 3.06, 3.16, 3.2]}, "guest_Voronoi_volume_A3": 17.2, "largest_move_of_the_host_A": 0.17, "guest_Bader_charge_e": -1.14, "segregation_energy_eV": -0.82}}, {"form": "in place of Mo, 2.1 Å from the plane", "such_places_per_nm2": 12.74, "r²SCAN": {"site_without_the_guest": {"neighbours": "13 Mo at a mean 2.90 Å", "Voronoi_volume_A3": 16.0}, "guest_to_neighbours_A": {"Mo": [2.72, 2.73, 2.73, 2.8, 2.81, 2.84, 2.9, 3.0, 3.01, 3.05, 3.12, 3.14, 3.21]}, "guest_Voronoi_volume_A3": 16.9, "largest_move_of_the_host_A": 0.14, "guest_Bader_charge_e": -1.17, "segregation_energy_eV": -0.67}}, {"form": "in place of Mo, 3.1 Å from the plane (the tightest site)", "such_places_per_nm2": 12.74, "r²SCAN": {"site_without_the_guest": {"neighbours": "13 Mo at a mean 2.88 Å", "Voronoi_volume_A3": 15.6}, "guest_to_neighbours_A": {"Mo": [2.76, 2.77, 2.77, 2.77, 2.8, 2.8, 2.82, 2.85, 3.03, 3.08, 3.09, 3.13, 3.17, 3.36]}, "guest_Voronoi_volume_A3": 16.4, "largest_move_of_the_host_A": 0.1, "guest_Bader_charge_e": -1.14, "segregation_energy_eV": -0.02}}], "lowest_form": {"segregation_energy_eV": {"r²SCAN": -0.91, "PBEsol": -0.87, "RPBE": -0.87}, "agreement": "The methods agree on the sign. In r²SCAN, PBEsol and RPBE the boundary binds the guest. They span 0.04 eV, or 4% of the largest."}, "cohesion": {"method": "The cell is parted at the weakest cut that was found for the clean boundary (others may be as weak) by 13 Å of vacuum, with a dipole correction, and relaxed. The change in the work of separation is the guest's energy on the faces less that in its lowest form at the boundary (Rice and Wang's measure), so a positive one strengthens it and a negative one embrittles it. This is ideal brittle parting, with no plasticity, and it matters only as far as the guest gathers there. r²SCAN relaxed 3 of the potential's forms on the faces.", "lab_check": "This sort passed its lab check, of the sign of a guest's effect on cohesion in metals. Most of those measurements are loose, and the size of the change is unchecked.", "with_the_guest_in_its_lowest_form_on_or_just_under_either_face": {"form": "in place of Mo, 0.3 Å beyond the outermost plane of a face", "r²SCAN": {"site_without_the_guest": {"neighbours": "7 Mo at a mean 2.79 Å"}, "guest_off_that_site_A": 0.33, "guest_to_neighbours_A": {"Mo": [2.78, 2.78, 2.86, 2.86, 3.07, 3.08, 3.08, 3.21]}, "largest_move_of_the_host_A": 0.12, "guest_Bader_charge_e": -0.88, "change_in_work_function_eV": 0.16, "segregation_energy_eV": -2.45}, "change_in_work_of_separation_eV_per_guest": {"r²SCAN": -1.54, "PBEsol": -1.49, "RPBE": -1.6}, "at_this_coverage": {"r²SCAN": {"J_m2": -0.31, "percent_of_the_clean_work": -6.4}}, "agreement": "The methods agree on the sign. In r²SCAN, PBEsol and RPBE it lowers the work of separation of the boundary. They span 0.11 eV, or 7% of the largest."}, "with_the_guest_left_where_that_cut_finds_it": "the same form"}, "structure": {"about": "The lowest form at the boundary, relaxed in r²SCAN, in Å, from the guest outwards. The boundary is normal to z.", "cell": [[7.877, 4.982, 0.0], [-7.877, 4.982, 0.0], [0.0, 0.0, 26.391]], "atoms": "Au 0.00 0.00 0.00; Mo 1.28 0.72 -2.21; Mo -1.30 0.72 2.20; Mo 1.14 -2.29 -1.20; Mo -1.16 -2.29 1.19; Mo 1.90 0.71 2.14; Mo -1.91 0.70 -2.15; Mo 0.39 2.70 1.21; Mo -0.41 2.70 -1.21; Mo 3.12 -0.26 -0.03; Mo -3.13 -0.26 0.02; Mo 1.99 -2.29 1.18; Mo -2.01 -2.29 -1.19; Mo 0.32 -1.26 3.11; Mo -0.34 -1.27 -3.12; Mo 2.73 2.69 -1.21; Mo -2.74 2.69 1.21; Mo 2.81 -1.26 -3.12; Mo -2.83 -1.26 3.11; Mo 0.30 1.72 4.13; Mo -0.32 1.71 -4.14; Mo 3.55 2.71 1.19; Mo -3.56 2.71 -1.20; Mo 0.29 -4.27 2.10; Mo -0.31 -4.27 -2.10; Mo 3.47 -1.26 3.11; Mo -3.49 -1.26 -3.12; Mo 4.42 0.71 -2.11; Mo -4.44 0.71 2.10; Mo 1.24 3.73 -3.12; Mo -1.26 3.73 3.11; Mo 1.89 3.73 3.10; Mo -1.91 3.72 -3.11; Mo -1.26 -0.27 5.12; Mo 1.24 -0.27 -5.12; Mo 2.84 1.72 -4.14; Mo -2.86 1.72 4.14; Mo -1.27 -3.26 4.11; Mo 1.25 -3.26 -4.12; Mo 1.88 -0.27 5.11; Mo -1.90 -0.27 -5.11; Mo 5.03 0.71 2.10; Mo -5.04 0.71 -2.11; Mo 1.88 -3.27 4.12; Mo -1.90 -3.27 -4.13; Mo 3.46 1.72 4.12; Mo -3.48 1.72 -4.12; Mo 6.28 -0.25 0.00; Mo -6.30 -0.25 -0.01; Mo 0.31 -2.26 6.09; Mo -0.33 -2.26 -6.10; Mo 4.40 -0.27 -5.10; Mo -4.41 -0.27 5.10; Mo -1.26 2.72 6.10; Mo 1.24 2.72 -6.10; Mo 1.89 2.72 6.09; Mo -1.91 2.72 -6.10; Mo 0.31 4.72 5.10; Mo -0.33 4.71 -5.10; Mo 2.82 -2.26 -6.10; Mo -2.84 -2.26 6.10; Mo 0.31 0.72 7.11; Mo -0.33 0.72 -7.11; Mo 5.04 -0.26 5.10; Mo -5.06 -0.27 -5.11; Mo 3.46 -2.26 6.10; Mo -3.48 -2.26 -6.10; Mo 2.82 0.72 -7.11; Mo -2.84 0.72 7.11; Mo 3.47 0.73 7.10; Mo -3.49 0.72 -7.11; Mo -1.26 -1.27 8.10; Mo 1.24 -1.27 -8.10; Mo 1.89 -1.27 8.10; Mo -1.91 -1.27 -8.10; Mo 0.32 3.72 8.10; Mo -0.33 3.72 -8.10; Mo 4.39 -1.27 -8.10; Mo -4.41 -1.27 8.09; Mo 5.97 0.72 -7.11; Mo -5.99 0.72 7.10; Mo -1.26 1.73 9.08; Mo 1.24 1.73 -9.09; Mo 1.89 1.73 9.08; Mo -1.91 1.73 -9.09; Mo 5.04 -1.26 8.10; Mo -5.06 -1.27 -8.10; Mo 0.32 -3.25 9.08; Mo -0.34 -3.25 -9.09; Mo 6.62 0.72 7.10; Mo -6.64 0.72 -7.11; Mo 0.32 -0.28 10.09; Mo -0.35 -0.28 -10.09; Mo 4.39 1.73 -9.09; Mo -4.41 1.73 9.08; Mo -2.83 -0.28 10.08; Mo 2.81 -0.28 -10.09; Mo 5.04 1.73 9.08; Mo -5.06 1.73 -9.09; Mo 3.47 -0.28 10.08; Mo -3.50 -0.28 -10.09; Mo -1.27 -2.25 11.08; Mo 1.25 -2.25 -11.09; Mo 0.31 2.73 11.08; Mo -0.33 2.73 -11.09; Mo 1.88 -2.25 11.08; Mo -1.90 -2.25 -11.09; Mo 5.96 -0.28 -10.09; Mo -5.98 -0.28 10.08; Mo -2.84 2.73 11.08; Mo 2.82 2.73 -11.09; Mo 3.46 2.73 11.08; Mo -3.48 2.73 -11.09; Mo 6.63 -0.28 10.08; Mo -1.16 0.74 12.00; Mo 1.14 0.74 -12.01; Mo -6.65 -0.28 -10.09; Mo 1.99 0.74 12.00; Mo -2.01 0.74 -12.01; Mo 0.41 -4.25 12.00; Mo -0.43 -4.25 -12.01; Mo 4.29 0.74 -12.01; Mo -4.31 0.74 12.00; Mo 5.14 0.74 12.00; Mo -5.16 0.74 -12.01; Mo -0.01 -1.30 13.19; Mo 3.14 -1.30 13.19; Mo -3.16 -1.30 13.19; Mo 1.57 3.68 13.19; Mo -1.59 3.68 13.19"}, "run_times": ["relaxations with the learned potential PET-MAD, which propose the guest's sites, 3 runs (128 to 130 atoms): 91 to 157 s each on 16 vCPUs (AMD EPYC, Intel Xeon).", "r²SCAN relaxation, 13 runs (128 to 131 atoms): 177 to 3,380 s each on 8 vCPUs (AMD EPYC, Intel Xeon).", "r²SCAN single point, with a search for lower electronic states, in the DFT code, 7 runs (128 to 130 atoms): 340 to 2,462 s each on 16 vCPUs (AMD EPYC, Intel Xeon).", "PBEsol stresses of the perfect crystal, for its lattice, in the DFT code (1 atoms): 5 s on 16 vCPUs (AMD EPYC).", "PBEsol single point, with a search for lower electronic states, in the DFT code, 3 runs (128 to 130 atoms): 25 to 38 s each on one H100.", "PBEsol single point, with a search for lower electronic states, in the DFT code, 2 runs (128 to 130 atoms): 21 to 23 s each on one H200.", "RPBE stresses of the perfect crystal, for its lattice, in the DFT code (1 atoms): 4 s on 16 vCPUs (AMD EPYC).", "RPBE single point, with a search for lower electronic states, in the DFT code, 4 runs (128 to 130 atoms): 17 to 34 s each on one H100.", "RPBE single point, with a search for lower electronic states, in the DFT code (130 atoms): 35 s on one H200.", "r²SCAN relaxation, 4 runs (130 to 131 atoms): 19 to 26 s each on one H100.", "r²SCAN single point, with a search for lower electronic states, in the DFT code (130 atoms): 69 s on one H200.", "r²SCAN single point, with a search for lower electronic states, in the DFT code (130 atoms): 69 s on one H100.", "PBEsol single point, with a search for lower electronic states, in the DFT code (130 atoms): 551 s on 16 vCPUs (Intel Xeon).", "RPBE single point, with a search for lower electronic states, in the DFT code (130 atoms): 407 s on 16 vCPUs (AMD EPYC)."]}